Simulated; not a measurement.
{"formula": "Sr5SiO4Br6", "space_group": "C2/c", "property": "orbital make-up of the electronic states", "method": {"name": "r²SCAN, with Löwdin's projections of the states", "program": "our DFT code", "known_error": "In our tests on 61 crystals, our DFT code and VASP agreed within 0.05 eV on a centre and 1 point on a share nine times in ten, but another choice of orbitals often changes a share by 10 to 60% of itself, and typically moves a centre by 0.1 eV, or by 0.3 for an early metal's d and 0.7 for a metal's p."}, "notes": ["Our DFT code projects the states on free atoms' orbitals, made orthogonal by Löwdin's method, and our own script averages over energy, so counts and shares are approximate.", "A shell's centre is the mean energy of the middle 80% of its filled states, over all its element's atoms, and its marks are the means around their 10% and 90% points. Its count includes its share of the bonds, so a formally empty shell has one too.", "What a shell has below the lowest energy that is counted, as in the 2s bands of N, O and F, is left out, so its count can be short.", "Energies are from the valence-band top, and states are counted down to −12 eV. A shell may have gaps between its marks, so its centre is a mean and needn't be a level. Weight in a distant band can pull a mark far out, and the centre too.", "The shares of the highest filled and the lowest empty state are means over any states that are degenerate with them. Those within 0.3 eV can differ, since a flatter band nearby can outweigh that state.", "The empty d shell of Sr is projected on for the shares, and not for the counts.", "The d shell of Sr is wide enough to take in part of the neighbours' states, so its weight in the filled states can be too high.", "These states are calculated without spin–orbit coupling, which would split Br 4p.", "The remaining notes are on the crystal's structure and ground state.", "The gap in r²SCAN is typically 20 to 30% too narrow, by our tests."], "caution": "Some of these results are doubtful; see the notes after them.", "values": {"filled_shells": {"Si 3p": {"electrons_per_atom": 0.9, "centre_eV": -3.38, "lower_mark_eV": -3.6, "upper_mark_eV": -2.4}, "O 2p": {"electrons_per_atom": 5.3, "centre_eV": -1.78, "lower_mark_eV": -3.9, "upper_mark_eV": -0.5}, "Br 4p": {"electrons_per_atom": 5.7, "centre_eV": -1.38, "lower_mark_eV": -2.5, "upper_mark_eV": -0.4}}, "shares_within_0.3_eV_of_the_valence_band_top_percent": {"Br 4p": 75, "O 2p": 21, "Sr 4d": 3, "the rest": 1}, "shares_within_0.3_eV_of_the_conduction_band_bottom_percent": {"Sr 4d": 8, "Br 4p": 2, "O 2p": 1, "the rest": 89}, "shares_of_the_highest_filled_state_percent": {"Br 4p": 93, "O 2p": 3, "Sr 4d": 2, "the rest": 2}, "shares_of_the_lowest_empty_state_percent": {"Sr 4d": 6, "the rest": 94}}, "structure": {"cell": {"a": 9.433, "b": 14.635, "c": 11.501, "beta": 104.13}, "sites": [["Sr", "4e", 0, 0.7092, 0.25], ["Sr", "8f", 0.0595, 0.1195, 0.487], ["Sr", "8f", 0.168, 0.4198, 0.1342], ["Si", "4e", 0, 0.9226, 0.25], ["O", "8f", 0.0778, 0.0211, 0.8716], ["O", "8f", 0.1216, 0.1452, 0.7138], ["Br", "4c", 0.25, 0.25, 0], ["Br", "4e", 0, 0.2481, 0.25], ["Br", "8f", 0.1274, 0.3526, 0.5466], ["Br", "8f", 0.1882, 0.4659, 0.8584]], "relaxed_in": "r²SCAN", "starting_structure": "a guess, made by putting other elements into another crystal's structure, and relaxing or resizing it with learned potentials"}, "ground_state": {"method": "r²SCAN", "program": "our DFT code", "energy_above_hull_meV_per_atom": 0, "magnetic_order": "none"}, "notes_on_the_results": {"notes": ["The rest of the states lies in shells that aren't named, such as most elements' outer s, or in no orbital, as between the atoms. At the conduction-band bottom it is so large that the named shells are a poor description. Most metals' empty p shells aren't projected on, so their neighbours' counts and shares take in part of that weight."]}, "run_times": {"this_property": ["Our DFT code, r²SCAN single point with density of states, 2 runs (32 atoms, 48 k-points, 245-point k-mesh for the density of states): 1.7 to 2.8 min each on 16 vCPUs (Intel Xeon).", "Of these, the runs added for the analysis of the shells (methods run: r²SCAN) used 44 vCPU-minutes.", "Of these, the runs added for the analysis of the band edges (methods run: r²SCAN) used 27 vCPU-minutes.", "A calculation may also rest on runs that weren't added for it."]}}